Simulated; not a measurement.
{"formula": "Cs2K4Be2O5", "space_group": "C2/m", "property": "orbital make-up of the electronic states", "method": {"name": "r²SCAN, with Löwdin's projections of the states", "program": "our DFT code", "known_error": "In our tests on 61 crystals, our DFT code and VASP agreed within 0.05 eV on a centre and 1 point on a share nine times in ten, but another choice of orbitals often changes a share by 10 to 60% of itself, and typically moves a centre by 0.1 eV, or by 0.3 for an early metal's d and 0.7 for a metal's p."}, "notes": ["Our DFT code projects the states on free atoms' orbitals, made orthogonal by Löwdin's method, and our own script averages over energy, so counts and shares are approximate.", "A shell's centre is the mean energy of the middle 80% of its filled states, over all its element's atoms, and its marks are the means around their 10% and 90% points. Its count includes its share of the bonds, so a formally empty shell has one too.", "What a shell has below the lowest energy that is counted, as in the 2s bands of N, O and F, is left out, so its count can be short.", "Energies are from the valence-band top, and states are counted down to −12 eV, or −17 for Cs 5p and K 3p. A shell may have gaps between its marks, so its centre is a mean and needn't be a level. Weight in a distant band can pull a mark far out, and the centre too.", "The shares of the highest filled and the lowest empty state are means over any states that are degenerate with them. Those within 0.3 eV can differ, since a flatter band nearby can outweigh that state.", "The empty d shell of Cs isn't projected on, so the other atoms' shares take in part of that weight.", "These states are calculated without spin–orbit coupling, which would split Cs 5p.", "The remaining notes are on the crystal's structure and ground state.", "The gap in r²SCAN is typically 20 to 30% too narrow, by our tests."], "caution": "Some of these results are doubtful; see the notes after them.", "structure": {"cell": {"a": 6.69, "b": 11.009, "c": 6.515, "beta": 95.35}, "sites": [["Cs", "4i", 0.3347, 0, 0.7012], ["K", "4g", 0, 0.236, 0], ["K", "4h", 0, 0.2264, 0.5], ["Be", "4i", 0.1789, 0, 0.1793], ["O", "2a", 0, 0, 0], ["O", "8j", 0.2329, 0.3757, 0.7357]], "relaxed_in": "r²SCAN", "starting_structure": "a guess, made by putting other elements into another crystal's structure, and relaxing or resizing it with learned potentials"}, "values": {"filled_shells": {"Cs 5p": {"electrons_per_atom": 5.9, "centre_eV": -8.33, "lower_mark_eV": -8.7, "upper_mark_eV": -7.7}, "K 3p": {"electrons_per_atom": 6.0, "centre_eV": -13.05, "lower_mark_eV": -13.5, "upper_mark_eV": -12.7}, "O 2p": {"electrons_per_atom": 5.2, "centre_eV": -1.14, "lower_mark_eV": -2.8, "upper_mark_eV": -0.1}}, "shares_within_0.3_eV_of_the_valence_band_top_percent": {"O 2p": 94, "the rest": 6}, "shares_within_0.3_eV_of_the_conduction_band_bottom_percent": {"O 2p": 2, "the rest": 98}, "shares_of_the_highest_filled_state_percent": {"O 2p": 96, "the rest": 4}, "shares_of_the_lowest_empty_state_percent": {"the rest": 100}}, "ground_state": {"method": "r²SCAN", "program": "our DFT code", "energy_above_hull_meV_per_atom": 0, "magnetic_order": "none"}, "notes_on_the_results": {"notes": ["The highest energy at which Cs 5p holds most of the states is −7.63 eV, and the next band begins 3.65 eV above that. The highest energy at which K 3p holds most of the states is −12.53 eV, and the next band begins 3.75 eV above that.", "The rest of the states lies in shells that aren't named, such as most elements' outer s, or in no orbital, as between the atoms. At the conduction-band bottom it is so large that the named shells are a poor description. Most metals' empty p shells aren't projected on, so their neighbours' counts and shares take in part of that weight."]}, "run_times": {"this_property": ["Our DFT code, r²SCAN single point with density of states (13 atoms, 100 k-points, 900-point k-mesh for the density of states): 34 s on 16 vCPUs (Intel Xeon)."]}}